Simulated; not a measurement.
{"material": "P6₃/mmc Pm(0001) on R-3m Bi₂Te₃(0001)", "family": "metals on semiconductors and insulators", "design": {"substrate": "Bi2Te3", "film": "Pm", "fit": 1}, "method": "One abrupt interface between two stoichiometric slabs in vacuum, at 0 K, with the film strained to the substrate. Indices are on the axes of each space group's standard setting. Each crystal was relaxed beforehand in r²SCAN+rVV10 in VASP. The learned potential PET-MAD ranked its faces and endings, and with D3 chose the arrangement, and but for magnetic metals and some other magnets set the film's thinning and inner displacements and each slab's far face, which DFT holds as they are. r²SCAN+rVV10 in our DFT code (PAW, 480 eV, dipole correction) relaxed up to 6 Å on each side of the interface, and the same atoms of each slab alone, for up to three pairs of endings. The values are those of the pair with the highest work of separation less the cost of its two cuts, which is the potential's less what the bare slabs gain in DFT. Band edges are those of the unstrained bulk crystals in HSE06, plus any spin–orbit shift, lined up by the atoms' potentials in each slab's middle, and followed to the interface along any field there. The spin–orbit shifts of Bi₂Te₃ are HSE06's own, on that build. They're how far the whole zone's edges move, against the mean potential, when the coupling is turned on.", "check_against_measurements": {"summary": "The barriers were compared with published measurements on 249 pairs, whatever face was measured and with a pair's two barriers related by its measured gap, and were 0.45 eV off for electrons and 0.53 for holes (root mean square), with the largest misses on wide gaps. Their differences between two substrates under one metal beat predicting none, though for electrons only narrowly without the gaps of over 5 eV, but those between two metals on one substrate didn't: they were 0.44 eV off against 0.38, though 70% of those measured at 0.2 eV or more had the right sign. The works were compared with those of 62 pairs, mostly from liquid drops on ceramics or glass and then raised by 28% (the median by which the solid metals' calculated surface energies exceed their liquids' measured surface tensions), and were 0.76 J/m² too high on average, most of all on nitrides, SiC and diamond, and their differences were worse than predicting none (1.04 against 0.54 J/m²). The dipole is unchecked. Where two metals' barriers were calculated to differ by 0.65 eV or more, the measured difference was typically a third of that, so a ranking of metals is the calculation's, and may not hold in real contacts. The 25 electron barriers that were calculated at 0.6 eV or less, with 1.5 eV or more for holes, were 0.5 eV too low on average. About a fifth of the library was added after this comparison: most of its magnets, ordered alloys and semimetals, every crystal of over 24 atoms, and those with Pr, Nd or a noble gas. Eleven electron barriers with those metals, seven of them Cr's, were then 0.77 eV off, or 0.43 without Cr on BN, which was 2.2 eV too low. Three more were stopped unfinished.", "properties": {"electron barrier": {"bar": "missed, with an error in a change of substrate of 0.63 eV, against a bar of 0.40 and 1.31 for predicting no change", "least_change_taken_as_resolved": "0.65 eV"}, "hole barrier": {"bar": "missed, with an error in a change of substrate of 0.80 eV, against a bar of 0.40 and 1.71 for predicting no change", "least_change_taken_as_resolved": "0.8 eV"}}, "failed": {"a barrier's change between two metals on one substrate": "an error of 0.44 eV, against a bar of 0.40 and 0.38 for predicting no change", "work of separation": "an error in a change of 1.04 J/m², against a bar of 0.45 and 0.54 for predicting no change"}}, "known_limit": "Against measurements of liquid metals on crystals with a gap, this method's works of separation did worse than predicting no change. They are those of ideal, clean faces, and can be many times the measured ones, above all on diamond, SiC and nitrides. Our DFT code often warns that a k-mesh, which is shifted off Γ, lacks the crystal's symmetry. For 107 bulk crystals with that warning, the HSE06 gaps were within 0.1 eV of VASP's. Its effect on the slabs is untested.", "warnings": ["The 4f electrons of Pm are held in the core, as for a trivalent atom, by pslibrary's PAW files with an added f projector that was set by agreement with VASP.", "Nothing tests how far the two crystals would react in time, or whether this interface could be grown. Other faces, endings or oxygen contents can give very different values."], "caution": "Some of these results are doubtful; see the notes after them.", "substrate": {"formula": "Bi2Te3", "space_group": "R-3m", "lattice_lengths_A": [4.393, 4.393, 31.582], "face": "(0001)", "cells_in_the_ending": 1, "outer_planes_before_relaxing": "Te, Bi at 1.7 Å", "on_the_relaxed_bare_face": "each element's outermost atom lies at a depth of 0.0 Å for Te and 1.7 Å for Bi", "hse06_gap_eV": 0.08, "r2scan_rvv10_gap_without_spin_orbit_coupling_eV": 0.72, "spin_orbit_coupling_included": true, "bare_ionisation_energy_eV": 5.3, "bare_electron_affinity_eV": 5.21}, "film": {"formula": "Pm", "space_group": "P6_3/mmc", "lattice_lengths_A": [3.66, 3.66, 11.747], "face": "(0001)", "cells_in_the_ending": 1, "outer_planes_before_relaxing": "Pm, Pm at 2.9 Å", "note": "The lattice lengths are the unstrained crystal's, and the bare levels the strained film's.", "bare_work_function_eV": 3.27}, "fit": "4 cells of Pm(0001) on 3 of Bi₂Te₃(0001), with [2-1-10] along [10-10], in 50.1 Å² and 61 atoms; the film is strained by +3.9% and +3.9% in the plane", "values": {"electron_barrier_eV": null, "hole_barrier_eV": null, "work_of_separation_J_per_m2": 1.77, "shortest_distance_across_A": 2.92, "interface_dipole_eV": null}, "standard_errors": {"electron_barrier_eV": null, "hole_barrier_eV": null, "interface_dipole_eV": null}, "definitions": {"electron_barrier_eV": "The substrate's conduction edge less the Fermi level.", "hole_barrier_eV": "The Fermi level less the substrate's valence edge.", "work_of_separation_J_per_m2": "The energy to part the interface into two relaxed slabs, with the film still strained.", "shortest_distance_across_A": "The shortest distance between an atom of the substrate and one of the film.", "interface_dipole_eV": "How far joining raises the film's levels against the substrate's, from where a common vacuum level puts them.", "standard_errors": "Rough allowances for tied endings, a field in a slab, charge in r²SCAN's bands or a semimetal's gap on the k-mesh. They aren't statistical, and leave out the method's own error."}, "search": ["the learned potential PET-MAD, with D3's dispersion, relaxed 32 placings, and has a work of separation of 1.79 J/m² for this one", "Bi₂Te₃ ends, before relaxing and in one cell of its face, in Te, Bi at 1.7 Å", "Pm ends, before relaxing and in one cell of its face, in Pm, Pm at 2.9 Å", "the potential has no spin, and was given La in place of Pm"], "other_endings": [], "bonding": "shortest distance across 2.92 Å (Pm–Te, the film's atom first); contacts within 1.17 times their covalent radii and 0.7 Å of both atoms' shortest: Pm–Te 19.9 per nm² at 2.92–3.36 Å", "structure": {"cell_A": [[0.0, 7.609, 0.0], [-6.59, -3.805, 0.0], [0.0, 0.0, 53.76]], "symbols": "Te Bi Te Bi Te Te Bi Te Bi Te Te Bi Te Bi Te Te Bi Te Bi Te Te Bi Te Bi Te Te Bi Te Bi Te Te Bi Te Bi Te Te Bi Te Bi Te Te Bi Te Bi Te Pm Pm Pm Pm Pm Pm Pm Pm Pm Pm Pm Pm Pm Pm Pm Pm", "substrate_atoms": 45, "positions_from_the_learned_potential_A": [[-4.39, 0.0, 6.65], [-2.19, 1.27, 8.35], [-4.39, 2.54, 10.42], [-4.39, 0.0, 12.46], [-2.2, 1.27, 14.17], [-4.39, 2.54, 17.19], [-2.2, 3.8, 18.91], [-2.2, 1.27, 20.94], [-4.39, 2.54, 22.98], [-2.2, 3.8, 24.7], [-2.2, 1.27, 27.71], [-4.39, 2.54, 29.43], [-4.36, -0.03, 31.41], [-2.35, 1.09, 33.38], [-4.58, 2.26, 35.6], [-6.58, -3.8, 6.65], [-4.39, -2.53, 8.35], [-6.59, -1.26, 10.42], [-6.59, -3.8, 12.46], [-4.39, -2.54, 14.17], [-6.59, -1.27, 17.19], [-4.39, -0.0, 18.91], [-4.39, -2.54, 20.94], [-6.59, -1.27, 22.98], [-4.39, -0.0, 24.7], [-4.39, -2.54, 27.71], [-0.0, 2.54, 29.43], [-0.01, 0.01, 31.65], [-3.11, -1.74, 34.21], [-0.37, 2.49, 35.6], [-2.19, 3.81, 6.65], [-6.58, 1.27, 8.35], [-2.19, -1.26, 10.42], [-2.2, 3.8, 12.46], [-0.0, 5.07, 14.17], [-2.2, -1.27, 17.19], [-0.0, -0.0, 18.91], [-0.0, 5.07, 20.94], [-2.2, -1.27, 22.98], [-0.0, -0.0, 24.7], [-6.59, 1.27, 27.71], [-2.2, -1.27, 29.43], [-2.2, 3.84, 31.37], [-0.3, 5.05, 33.35], [-1.97, 6.47, 36.91], [-5.15, -1.72, 47.11], [-6.23, 3.98, 44.37], [-4.17, 3.83, 41.4], [-5.84, 4.24, 37.75], [-5.15, 2.08, 47.11], [-6.23, 0.18, 44.37], [-4.19, 0.43, 41.45], [-6.12, 0.6, 37.97], [-1.85, 0.18, 47.11], [-2.94, 5.89, 44.37], [-0.64, 6.04, 41.39], [-3.09, -1.67, 39.68], [-1.85, 3.99, 47.11], [-2.94, 2.08, 44.37], [-0.65, 2.24, 40.93], [-2.57, 2.07, 38.04]], "relaxed_positions_A": [[-4.39, 0.0, 6.65], [-2.19, 1.27, 8.35], [-4.39, 2.54, 10.42], [-4.39, 0.0, 12.46], [-2.2, 1.27, 14.17], [-4.39, 2.54, 17.19], [-2.2, 3.8, 18.91], [-2.2, 1.27, 20.94], [-4.39, 2.54, 22.98], [-2.2, 3.8, 24.7], [-2.2, 1.27, 27.71], [-4.39, 2.54, 29.43], [-4.38, -0.01, 31.4], [-2.36, 1.04, 33.37], [-4.6, 2.22, 35.64], [-6.58, -3.8, 6.65], [-4.39, -2.53, 8.35], [-6.59, -1.26, 10.42], [-6.59, -3.8, 12.46], [-4.39, -2.54, 14.17], [-6.59, -1.27, 17.19], [-4.39, 0.0, 18.91], [-4.39, -2.54, 20.94], [-6.59, -1.27, 22.98], [-4.39, 0.0, 24.7], [-4.39, -2.54, 27.71], [0.0, 2.54, 29.43], [-0.0, -0.01, 31.69], [-3.06, -1.75, 34.32], [-0.4, 2.5, 35.62], [-2.19, 3.81, 6.65], [-6.58, 1.27, 8.35], [-2.19, -1.26, 10.42], [-2.2, 3.8, 12.46], [0.0, 5.07, 14.17], [-2.2, -1.27, 17.19], [0.0, 0.0, 18.91], [0.0, 5.07, 20.94], [-2.2, -1.27, 22.98], [0.0, 0.0, 24.7], [-6.59, 1.27, 27.71], [-2.2, -1.27, 29.43], [-2.19, 3.82, 31.39], [-0.29, 5.03, 33.37], [-1.83, 6.48, 36.94], [-5.09, -1.57, 46.82], [-6.18, 4.13, 44.08], [-4.17, 3.76, 41.17], [-5.86, 4.26, 37.71], [-5.09, 2.23, 46.82], [-6.18, 0.32, 44.08], [-4.16, 0.44, 41.27], [-6.18, 0.52, 37.98], [-1.8, 0.33, 46.82], [-2.88, 6.03, 44.08], [-0.58, 6.01, 41.23], [-3.09, -1.68, 39.52], [-1.8, 4.13, 46.82], [-2.88, 2.23, 44.08], [-0.58, 2.21, 40.88], [-2.63, 1.95, 38.02]], "largest_force_eV_per_A": 0.076}, "notes_on_the_results": {"warnings": ["Spin–orbit coupling may close or invert Bi₂Te₃'s gap, so its edges may be out by a few tenths of an eV.", "The joined cell has rearranged, moving an atom of Te in Bi₂Te₃ by 1.8 Å and an atom of Pm in Pm by 1.4 Å, and another search could end elsewhere.", "The crystals have begun to react or mix, and the values include that. These atoms have lost at least half of their shortest bonds to their own crystal, and are bonded to the other: 1 Te of Bi₂Te₃ (from Bi to Pm).", "In the joined cell, through much of the slab of Pm, some distances between neighbours have changed by about 0.4 Å beyond any strain, so it may no longer have the structure that is named.", "The comparison with measurements had no search of the whole zone, and took every spin–orbit shift from r²SCAN, so it doesn't test how the edges of Bi₂Te₃ are found here."], "why_null": "Values of electron_barrier_eV, hole_barrier_eV and interface_dipole_eV that aren't known to be sound are left out."}, "run_times": ["structure search with the learned potential PET-MAD and D3 (61 atoms): 148 s on 16 vCPUs (AMD EPYC).", "r²SCAN+rVV10 potentials and edges of a bulk crystal in our DFT code (5 atoms): 7 s on 16 vCPUs (AMD EPYC).", "HSE06 band edges of a bulk crystal in our DFT code (5 atoms): 10 s on 16 vCPUs (AMD EPYC).", "r²SCAN+rVV10 relaxation of a slab in our DFT code, 2 runs (45 to 61 atoms): 37 to 495 s each on 16 vCPUs (AMD EPYC).", "r²SCAN+rVV10 single point of a slab in our DFT code, 2 runs (45 to 61 atoms): 89 to 332 s each on 16 vCPUs (Intel Xeon).", "r²SCAN+rVV10 relaxation of a slab in our DFT code (16 atoms): 157 s on 16 vCPUs (Intel Xeon).", "r²SCAN+rVV10 single point of a slab in our DFT code (16 atoms): 56 s on 16 vCPUs (AMD EPYC).", "HSE06 band edges of Bi₂Te₃, at listed points and over the zone, in our DFT code (5 atoms): 14 s on 16 vCPUs (AMD EPYC).", "HSE06 band edges of Bi₂Te₃ over the zone, without and with spin–orbit coupling, each started from r²SCAN, in our DFT code (5 atoms): 174 s on 16 vCPUs (Intel Xeon)."]}